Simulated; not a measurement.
{"film": "amorphous In–Ga oxide (In:Ga = 1:2)", "defect": "two H in an oxygen vacancy", "series": "Pairs of H in oxygen vacancies in amorphous In–Ga oxide (In:Ga = 1:2), from site to site", "method": "Plane-wave PAW DFT in our DFT code, at the one k-point (¼, ¼, ¼) and at the film's own fixed lattice. r²SCAN found the structures, with the middle of a smooth cutoff at 330 eV in the searches and then at 540 eV. HSE06, DD-PBE0 and HISS are single points at those structures, at 510 eV. DD-PBE0 has 1/ε∞ = 0.284 of exact exchange, by the film's calculated ε∞, and HISS is a double range-separated hybrid. An even number of electrons was relaxed without spin, and then tested for a lower magnetic state in r²SCAN, but in the hybrids only at saddles with a narrow gap. \"HSE06, relaxed\" is no single point, but has each structure converged again in HSE06. At each charge DFT relaxed starting structures about the site, and for a full shell that stayed there a learned potential proposed more. The lowest form at the site was taken, which needn't be the lowest in the cell. Where hops were searched, it then settled, step by step, into any lower minimum that it reaches with its electrons kept, either over less than 0.2 eV or, if that minimum is no hop away, by a way no higher than its lowest hop. Values are for the settled form unless they say otherwise. At charge 0 only forms with both H on metals were searched, and others may lie lower. At +2, which was searched less widely, the pair is H₂, or one H on metal with a hydroxyl near it. A hop moves an O or H by over 1.5 Å to another site, or changes what an H is bonded to. It keeps any trapped electrons at every minimum and saddle on its way, and in r²SCAN has a barrier back of at least 0.15 eV. Its barrier is r²SCAN's highest saddle over the start, with no zero-point energy or correction for images. Where it has several, those within 0.1 eV of that one were tested too, and some lower ones, as where its prefactor is large. Its rate adds the waiting time over any of them that lengthens the wait by a quarter or more in some method. An untested one may still be the slowest. A rate is along that one way, and counts no time in any minimum but the start. A hop's end may fall further. A single hop may be undone, so these aren't the activation energies of diffusion. Climbing-image nudged elastic bands (NEBs) ran towards the likeliest neighbouring minima. A saddle was sought at each hump, and any that converged was relaxed down both sides, until saddles, or NEBs with no hump, joined the two ends, or a few rounds had run. The lowest hops found are given, with each sort of end in turn. Rates are from harmonic transition-state theory with quantum modes and no thermal expansion, times Skodje and Truhlar's tunnelling factor for a parabolic barrier. A prefactor is one saddle's rate divided by exp(−barrier/kT), so it includes the zero-point energy, which the barrier leaves out. Every method's rate has r²SCAN's prefactor, in which any other mode within 15 cm⁻¹ of zero counts as 15. The modes are the whole cell's, at the lower cutoff. Structures and charges are r²SCAN's. In, Ga and Zn count as bonded to O within 2.65, 2.35 and 2.5 Å, and to H within 2.45, 2.2 and 2.25. A bond to O is broken or made if it passes that by 0.15 Å on both sides. Coordinates are in Å from the O, the vacant site, the H or the middle of two H.", "film's_making": "The film is modelled by 8 cubic, periodic and stoichiometric cells of 180 atoms, with no surface and no hydrogen of their own. A learned potential cooled each from a melt, at 10 K/ps from 1,900 to 700 K, at no pressure. r²SCAN relaxed the cells to zero pressure, though a cube keeps a shear stress of about 1 GPa, and aged them: it put a vacancy (neutral, and +2) or a proton at each O, or a hydride beside each metal atom, relaxed, undid that and relaxed again, and kept any form that was over 0.04 eV lower with no O–O or metal–metal bond. A wider search can still find lower ones. A sputtered or ALD film isn't made so, and its structure may differ.", "known_errors": "At 34 sites r²SCAN's search was repeated with twice the effort and another seed. Of their 50 lowest barriers, 37 stayed within 0.05 eV. The rest moved by a median of 24%, and three several-fold, mostly as the defect began in another form. At the full cutoff and with opposite finite differences, 12 hops' r²SCAN prefactors moved by 0.08 of a decade (root mean square; 20%), but the harmonic approximation itself wasn't tested. Converged again in cells eight times as large, in r²SCAN at the lower cutoff, 61 barriers moved by 0.10 eV (root mean square; 12% of their mean), and most where the defect rearranges the film widely. Nine more had saddles whose filled level lay over r²SCAN's conduction edge or within 0.3 eV of it, and at least four of those ionised. Even with their electrons kept at the defect, the nine fell by 25% on average (17% in HSE06 at those structures), and two by over 75%. At the same structures, 31 r²SCAN barriers differed in VASP by 0.05 eV (root mean square; 6%). Against the RPA at the same structures, 36 barriers of defects with H were on average 12% lower in r²SCAN, and 7 to 8% in HSE06 and DD-PBE0, while HISS's scattered by 12%. For 24 of bare vacancies, the root mean square difference was 5% in HSE06 and DD-PBE0, 10% in r²SCAN and 14% in HISS.", "lab_check": "We found no measured barrier or rate that is known to be this defect's, so these values are unchecked. Models of films' anneals and transistors' drift that were built on like calculations have missed their tests against measurements.", "cell": {"atoms": "In24 Ga48 O108", "side_Å": 12.97, "film's_density_g/cm³": 5.82}, "site": "cell 3, site 164 (InGa2), an O that was chosen at random, apart from its cell's others", "charges": [{"charge": "0", "start": {"vacant_O_site_in_the_perfect_film": {"its_metals_(and_how_many_O_each_has)": "Ga at 1.94 Å (5 O), Ga at 1.97 Å (5 O), In at 2.19 Å (6 O)", "Bader_charge_e": -1.31, "electron's_potential_energy_over_the_mean_at_O_eV": 0.69}, "hydrogen_is": "two H on metals", "hydrogen": [{"nearest_O_Å": 2.382, "its_metals": "Ga at 1.68 Å (4 O), In at 1.92 Å (5 O)", "other_H_Å": 2.037, "Bader_charge_e": -0.49}, {"nearest_O_Å": 2.422, "its_metals": "Ga at 1.57 Å (4 O)", "other_H_Å": 2.037, "Bader_charge_e": -0.43}]}, "search": "31 relaxations at neighbouring places, 14 NEBs and 14 saddles", "ionising": "It can give electrons to the conduction band, as it becomes H₂. In r²SCAN the lowest such way found has its top 1.00 eV over the start. That is only an upper bound, and has no rate, since the band lies well over its true edge at this k-point.", "hops": [{"hop": "H moves among the metals", "saddles_on_the_way": 1, "H_moves_Å": [0.45, 3.18], "film's_change": {"furthest_move": "O by 0.70 Å", "move_over_0.5_Å": "2 O and 1 Ga", "bonds_broken": "1 Ga–O"}, "saddle": {"its_unstable_mode_moves_most": "H", "hydrogen": [{"nearest_O_Å": 2.495, "its_metals": "Ga at 1.69 Å (4 O), In at 2.05 Å (5 O)", "other_H_Å": 2.887, "Bader_charge_e": -0.5}, {"nearest_O_Å": 2.315, "its_metals": "Ga at 1.65 Å (4 O)", "other_H_Å": 2.887, "Bader_charge_e": -0.46}], "atoms_within_3.5_Å_of_the_moving_H_xyz": "H 0.00 0.00 0.00; Ga 0.99 0.47 -1.23; Ga 0.43 1.68 1.52; O -1.40 1.16 1.43; O 1.15 2.07 -0.13; O 1.50 -1.33 -1.37; O -2.09 -1.43 -0.70; H 1.45 -1.16 2.21; In -0.35 -2.60 -1.26; O 0.06 0.73 -2.89; In 2.15 -2.10 0.52; O 0.23 -2.98 0.66; Ga -2.49 1.87 0.08; O -1.47 2.76 -1.20", "imaginary_wavenumber_cm⁻¹": 238}, "end": {"hydrogen_is": "two H on metals", "hydrogen": [{"nearest_O_Å": 2.518, "its_metals": "Ga at 1.73 Å (4 O), In at 2.01 Å (5 O)", "other_H_Å": 4.654, "Bader_charge_e": -0.5}, {"nearest_O_Å": 2.432, "its_metals": "Ga at 1.61 Å (4 O)", "other_H_Å": 4.654, "Bader_charge_e": -0.46}]}, "end_over_the_start_eV": {"r²SCAN": -0.21, "HSE06": -0.2, "DD-PBE0": -0.2, "HISS": -0.15, "HSE06, relaxed": -0.2}, "barrier_eV": {"r²SCAN": 0.69, "HSE06": 0.75, "DD-PBE0": 0.79, "HISS": 0.95, "HSE06, relaxed": 0.75}, "barrier's_range_across_methods": {"eV": 0.26, "percent_of_their_mean": 33}, "zero-point_change_eV": -0.08, "rates": {"100 °C": {"prefactor_THz": 44.0, "log10_of_the_rate_per_second": {"r²SCAN": 4.3, "HSE06": 3.5, "DD-PBE0": 3.0, "HISS": 0.8, "HSE06, relaxed": 3.5}, "range_in_decades": 3.5, "H's_rate_over_D's": 1.6}, "250 °C": {"prefactor_THz": 28.0, "log10_of_the_rate_per_second": {"r²SCAN": 6.8, "HSE06": 6.2, "DD-PBE0": 5.8, "HISS": 4.3, "HSE06, relaxed": 6.2}, "range_in_decades": 2.5, "H's_rate_over_D's": 1.4}, "400 °C": {"prefactor_THz": 22.0, "log10_of_the_rate_per_second": {"r²SCAN": 8.2, "HSE06": 7.7, "DD-PBE0": 7.4, "HISS": 6.2, "HSE06, relaxed": 7.7}, "range_in_decades": 1.9, "H's_rate_over_D's": 1.3}}}, {"hop": "H moves among the metals", "saddles_on_the_way": 1, "H_moves_Å": [0.45, 4.15], "film's_change": {"furthest_move": "O by 0.63 Å", "move_over_0.5_Å": "1 O"}, "saddle": {"its_unstable_mode_moves_most": "H", "hydrogen": [{"nearest_O_Å": 2.526, "its_metals": "Ga at 1.70 Å (4 O), In at 2.04 Å (5 O)", "other_H_Å": 3.106, "Bader_charge_e": -0.5}, {"nearest_O_Å": 2.31, "its_metals": "Ga at 1.71 Å (4 O)", "other_H_Å": 3.106, "Bader_charge_e": -0.51}], "atoms_within_3.5_Å_of_the_moving_H_xyz": "H 0.00 0.00 0.00; Ga -1.54 -0.52 -0.55; Ga 0.89 0.59 -1.95; O -1.23 -1.75 0.86; O 0.32 2.16 -1.00; O -0.81 -0.12 -2.32; O 2.33 0.34 -0.74; O -2.23 1.04 0.46; Ga -1.09 2.41 0.20; In -0.96 -0.46 2.43; Ga 2.68 -1.37 -0.09; H 1.85 -2.07 -1.40; In 2.09 2.39 0.16; O 1.65 -2.56 1.07; Ga -0.15 -3.30 0.68", "imaginary_wavenumber_cm⁻¹": 154}, "end": {"hydrogen_is": "two H on metals", "hydrogen": [{"nearest_O_Å": 2.528, "its_metals": "Ga at 1.72 Å (4 O), In at 2.00 Å (5 O)", "other_H_Å": 4.517, "Bader_charge_e": -0.5}, {"nearest_O_Å": 2.479, "its_metals": "In at 1.84 Å (5 O), Ga at 1.87 Å (4 O)", "other_H_Å": 4.517, "Bader_charge_e": -0.48}]}, "end_over_the_start_eV": {"r²SCAN": -0.66, "HSE06": -0.6, "DD-PBE0": -0.59, "HISS": -0.52, "HSE06, relaxed": -0.6}, "barrier_eV": {"r²SCAN": 0.77, "HSE06": 0.83, "DD-PBE0": 0.85, "HISS": 1.02, "HSE06, relaxed": 0.83}, "barrier's_range_across_methods": {"eV": 0.24, "percent_of_their_mean": 28}, "zero-point_change_eV": -0.06, "rates": {"100 °C": {"prefactor_THz": 13.0, "log10_of_the_rate_per_second": {"r²SCAN": 2.7, "HSE06": 2.0, "DD-PBE0": 1.6, "HISS": -0.6, "HSE06, relaxed": 1.9}, "range_in_decades": 3.3, "H's_rate_over_D's": 1.5}, "250 °C": {"prefactor_THz": 8.3, "log10_of_the_rate_per_second": {"r²SCAN": 5.5, "HSE06": 5.0, "DD-PBE0": 4.7, "HISS": 3.1, "HSE06, relaxed": 4.9}, "range_in_decades": 2.3, "H's_rate_over_D's": 1.3}, "400 °C": {"prefactor_THz": 6.6, "log10_of_the_rate_per_second": {"r²SCAN": 7.0, "HSE06": 6.6, "DD-PBE0": 6.4, "HISS": 5.2, "HSE06, relaxed": 6.6}, "range_in_decades": 1.8, "H's_rate_over_D's": 1.3}}}, {"hop": "H moves among the metals", "saddles_on_the_way": 2, "H_moves_Å": [1.61, 3.79], "film's_change": {"furthest_move": "O by 0.92 Å", "move_over_0.5_Å": "3 O", "bonds_broken": "2 Ga–O", "bonds_made": "1 Ga–O"}, "saddle": {"its_unstable_mode_moves_most": "H", "hydrogen": [{"nearest_O_Å": 2.403, "its_metals": "Ga at 1.64 Å (4 O)", "other_H_Å": 2.163, "Bader_charge_e": -0.46}, {"nearest_O_Å": 2.289, "its_metals": "In at 1.83 Å (5 O), Ga at 2.07 Å (4 O), Ga at 2.09 Å (4 O)", "other_H_Å": 2.163, "Bader_charge_e": -0.47}], "atoms_within_3.5_Å_of_the_moving_H_xyz": "H 0.00 0.00 0.00; In 0.81 -1.61 -0.29; Ga -0.80 1.52 1.16; Ga -0.15 0.86 -1.90; H -1.03 0.08 1.90; O -0.30 2.19 -0.58; O -0.06 -0.95 -2.23; O 2.44 -0.46 0.36; O -1.02 -2.59 0.06; O 0.86 1.72 2.23; O -2.77 1.51 0.81; O 1.58 1.67 -2.43; In 3.14 0.90 -1.02; Ga 1.20 0.27 3.23; In -1.82 -2.37 -1.81", "imaginary_wavenumber_cm⁻¹": 96}, "end": {"hydrogen_is": "two H on metals", "hydrogen": [{"nearest_O_Å": 2.541, "its_metals": "Ga at 1.67 Å (4 O), In at 2.34 Å (5 O)", "other_H_Å": 3.48, "Bader_charge_e": -0.49}, {"nearest_O_Å": 2.318, "its_metals": "In at 1.72 Å (5 O), In at 1.91 Å (5 O)", "other_H_Å": 3.48, "Bader_charge_e": -0.39}]}, "end_over_the_start_eV": {"r²SCAN": 0.48, "HSE06": 0.5, "DD-PBE0": 0.52, "HISS": 0.59, "HSE06, relaxed": 0.48}, "barrier_eV": {"r²SCAN": 1.23, "HSE06": 1.36, "DD-PBE0": 1.43, "HISS": 1.69, "HSE06, relaxed": 1.35}, "barrier's_range_across_methods": {"eV": 0.46, "percent_of_their_mean": 32}, "zero-point_change_eV": -0.13, "rates": {"100 °C": {"prefactor_THz": 2000.0, "log10_of_the_rate_per_second": {"r²SCAN": -1.3, "HSE06": -3.1, "DD-PBE0": -4.0, "HISS": -7.5, "HSE06, relaxed": -2.9}, "range_in_decades": 6.2, "H's_rate_over_D's": 1.5}, "250 °C": {"prefactor_THz": 1000.0, "log10_of_the_rate_per_second": {"r²SCAN": 3.2, "HSE06": 1.9, "DD-PBE0": 1.2, "HISS": -1.2, "HSE06, relaxed": 2.0}, "range_in_decades": 4.4, "H's_rate_over_D's": 1.3}, "400 °C": {"prefactor_THz": 750.0, "log10_of_the_rate_per_second": {"r²SCAN": 5.7, "HSE06": 4.7, "DD-PBE0": 4.2, "HISS": 2.2, "HSE06, relaxed": 4.8}, "range_in_decades": 3.4, "H's_rate_over_D's": 1.2}}}]}], "note_on_the_runs": "A run of rough relaxations has up to four, with the time of all and the steps of the longest.", "run_times": ["rough r²SCAN relaxations of a search, in our DFT code, 8 runs (181 atoms): 265 to 697 s each on 8 vCPUs (AMD EPYC).", "rough r²SCAN bands, with their saddles and descents, in our DFT code, 14 runs (181 atoms): 227 to 1,494 s each on 8 vCPUs (AMD EPYC).", "r²SCAN saddle search and single point, in our DFT code, 4 runs (181 atoms): 191 to 563 s each on 8 vCPUs (AMD EPYC).", "single points in HSE06, DD-PBE0, HISS, with the search for lower states, in our DFT code, 6 runs (181 atoms): 36 to 45 s each on one H200.", "HSE06 saddle search and single point, in our DFT code, 3 runs (181 atoms): 25 to 29 s each on one H200.", "r²SCAN relaxation and single point, in our DFT code, 3 runs (181 atoms): 158 to 187 s each on 8 vCPUs (AMD EPYC).", "HSE06 relaxation and single point, in our DFT code, 3 runs (181 atoms): 19 to 20 s each on one H200.", "the whole cell's rough r²SCAN force constants, by finite differences, in our DFT code, 4 runs (181 atoms): 181 to 203 s each on one H200."]}